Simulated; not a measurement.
{"formula": "La10Si8N3", "space_group": "P-62m", "property": "Bader charges", "method": {"name": "r²SCAN, with Bader's analysis of the density", "program": "our DFT code", "known_error": "In our tests on over 100 crystals, our DFT code's and VASP's mean charges of an element differed by 0.01 e in the median, and by about 0.3 e at most, in perchlorates, where our DFT code's match a calculation with all the electrons."}, "notes": ["Sites are numbered by element in the order of the structure's list, and are given only where an element's atoms differ by 0.05 e or more.", "A Bader charge is not an oxidation state: in a salt it's usually smaller, and in an alloy it also counts how the atoms share the space.", "Our own script averages the atoms' charges, and gives any maximum of the density on a bond between two like atoms of a non-metal or metalloid to those atoms.", "Electrons between the atoms, as in an electride, count as an atom's unless the density has a maximum there."], "structure": {"cell": {"a": 11.148, "c": 4.673}, "sites": [["La", "1a", 0, 0, 0], ["La", "3g", 0.492, 0, 0.5], ["La", "6j", 0.196, 0.7768, 0], ["Si", "2d", "1/3", "2/3", 0.5], ["Si", "3g", 0.2127, 0, 0.5], ["Si", "3g", 0.7899, 0, 0.5], ["N", "3f", 0.5402, 0, 0]], "relaxed_in": "r²SCAN", "starting_structure": "a guess, made by putting other elements into another crystal's structure, and relaxing or resizing it with learned potentials"}, "values": {"mean_charges_e": {"La": 1.54, "Si": -1.28, "N": -1.72}, "charges_of_unlike_sites_e": {"La1": 1.44, "La2": 1.57, "La3": 1.54, "Si1": -1.96, "Si2": -1.08, "Si3": -1.03}, "mean_basin_volumes_Å3": {"La": 22.9, "Si": 28.2, "N": 16.2}}, "ground_state": {"method": "r²SCAN", "program": "our DFT code", "energy_above_hull_meV_per_atom": 0, "magnetic_order": "none"}, "run_times": {"this_property": ["Our DFT code, r²SCAN single point with Bader charges (21 atoms, 275 k-points): 28 s on 16 vCPUs (AMD EPYC)."]}}